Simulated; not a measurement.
{"material": "Fd-3m HfW₂(100) on Pca2₁ Bi₂WO₆(010)", "family": "metals on semiconductors and insulators", "design": {"substrate": "Bi2WO6", "film": "HfW2", "fit": 1}, "method": "Our DFT code. r²SCAN+rVV10 with PAW at 480 eV and a dipole correction, on two stoichiometric slabs that meet at one interface, in vacuum. A metal's slab is about 12 Å thick, and another's about 18 to 22 Å, or less in the densest crystals. The learned potential PET-MAD, with D3, thins the strained film, relaxes each slab's far face, and searches the placings of a few stored endings. It moves a magnetic metal, and some other magnets, only as a whole, and those thin as a usual metal does. For up to three pairs of endings, DFT then relaxes up to 6 Å on each side of the interface, with the rest of the film rigid, and the same atoms of each slab alone. The values are those of the pair with the highest work of separation less the cost of its two cuts, which is the potential's less what the bare slabs gain in DFT. Band edges are the unstrained bulk crystals' in HSE06, plus spin–orbit shifts from r²SCAN in VASP where an element is as heavy as Cu (in a magnet, only with Se, Br, Te or I). They are lined up by the atoms' potentials in each slab's middle, and followed to the interface along any field there. Where a metal's carriers enter r²SCAN's own bands, they are read just behind the relaxed atoms. The crystals were relaxed once beforehand in VASP's r²SCAN+rVV10, and PET-MAD ranked their faces.", "check_against_measurements": {"summary": "The barriers were compared with published measurements on 249 pairs, whatever face was measured and with a pair's two barriers related by its measured gap, and were 0.45 eV off for electrons and 0.53 for holes (root mean square), with the largest misses on wide gaps. Their differences between two substrates under one metal beat predicting none, though for electrons only narrowly without the gaps of over 5 eV, but those between two metals on one substrate didn't: they were 0.44 eV off against 0.38, though 70% of those measured at 0.2 eV or more had the right sign. The works were compared with those of 62 pairs, mostly from liquid drops on ceramics or glass and then raised by 28% (the median by which the solid metals' calculated surface energies exceed their liquids' measured surface tensions), and were 0.76 J/m² too high on average, most of all on nitrides, SiC and diamond, and their differences were worse than predicting none (1.04 against 0.54 J/m²). The dipole is unchecked. Where two metals' barriers were calculated to differ by 0.65 eV or more, the measured difference was typically a third of that, so a ranking of metals is the calculation's, and may not hold in real contacts. The 25 electron barriers that were calculated at 0.6 eV or less, with 1.5 eV or more for holes, were 0.5 eV too low on average. About a fifth of the library was added after this comparison: most of its magnets, ordered alloys and semimetals, every crystal of over 24 atoms, and those with Pr, Nd or a noble gas. Eleven electron barriers with those metals, seven of them Cr's, were then 0.77 eV off, or 0.43 without Cr on BN, which was 2.2 eV too low. Three more were stopped unfinished.", "properties": {"electron barrier": {"bar": "missed, with an error in a change of substrate of 0.63 eV, against a bar of 0.40 and 1.31 for predicting no change", "least_change_taken_as_resolved": "0.65 eV"}, "hole barrier": {"bar": "missed, with an error in a change of substrate of 0.80 eV, against a bar of 0.40 and 1.71 for predicting no change", "least_change_taken_as_resolved": "0.8 eV"}}, "failed": {"a barrier's change between two metals on one substrate": "an error of 0.44 eV, against a bar of 0.40 and 0.38 for predicting no change", "work of separation": "an error in a change of 1.04 J/m², against a bar of 0.45 and 0.54 for predicting no change"}}, "known_limit": "Against measurements of liquid metals on crystals with a gap, this method's works of separation did worse than predicting no change. They are those of ideal, clean faces, and can be many times the measured ones, above all on diamond, SiC and nitrides.", "no_result": "The band edges of bulk Bi₂WO₆ couldn't be calculated, so no DFT was run on the interface. The electrons did not reach self-consistency.", "run_times": ["r²SCAN+rVV10 potentials and edges of a bulk crystal in our DFT code (36 atoms): 12 s on 16 vCPUs (AMD EPYC).", "HSE06 band edges of a bulk crystal in our DFT code (36 atoms): 23 s on 60 vCPUs (AMD EPYC).", "a step, with no result: 843 s on 16 vCPUs (AMD EPYC).", "structure search with the learned potential PET-MAD and D3 (93 atoms): 462 s on 16 vCPUs (AMD EPYC)."]}